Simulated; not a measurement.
{"material": "P4mm BaTiO₃(100) on Fd-3m Si(100)", "family": "junctions of semiconductors and insulators", "design": {"substrate": "Si", "film": "BaTiO3", "fit": 1}, "method": "One abrupt interface between two stoichiometric slabs in vacuum, at 0 K, with the film strained to the substrate. The bulk runs that line the slabs up are on that build too, but HSE06's edges are from an earlier one, and keep the places that they have there against the middle of r²SCAN+rVV10's gap. Indices are on the axes of each space group's standard setting. Each crystal was relaxed beforehand in r²SCAN+rVV10 in VASP. The learned potential PET-MAD ranked its faces and endings, and with D3 chose the arrangement, and but for magnetic metals and some other magnets set the film's thinning and inner displacements and each slab's far face, which DFT at first holds as they are. On earlier builds of our DFT code (PAW, 480 eV, dipole correction), r²SCAN+rVV10 first relaxed up to 6 Å on each side of the interface, and the same atoms of each slab alone, for up to three pairs of endings. The reported pair is the one that then had the highest work of separation less the cost of its two cuts, which is the potential's less what the bare slabs gain in DFT. Our DFT code's own optimiser moved every atom of the film, in the joined cell and alone, and the substrate's outer layers in the joined cell. The bare substrate stayed as it was. In the joined cell the film also started from the evenly strained crystal's heights, and the lower result counts. Band edges are those of the unstrained bulk crystals in HSE06, plus any spin–orbit shift, lined up by the atoms' potentials in each slab's middle, and followed to the interface along any field there. The spin–orbit shifts of BaTiO₃ are from r²SCAN in VASP.", "check_against_measurements": {"summary": "The valence offsets were compared with published measurements on 103 pairs, whatever face was measured, and the conduction offsets on 40, many of them derived from measured gaps. They were 0.91 and 0.93 eV off (root mean square). Half of the valence offsets were within 0.38 eV, but 19 missed by over 1 eV, and the worst by 3.9 eV. Sorted afterwards, those with a face that is said to be made neutral by a partly filled plane, or with a warning of a field, did no better than predicting no change, and those with a gap of over 6 eV were about 1.2 eV off. The work and the dipole are unchecked. About a fifth of the library was added after this comparison: most of its magnets, ordered alloys and semimetals, every crystal of over 24 atoms, and those with Pr, Nd or a noble gas.", "properties": {"valence offset": {"bar": "missed, with a mean error in a change of 0.92 eV, against a bar of 0.35 and 1.76 for predicting no change", "least_change_taken_as_resolved": "0.95 eV"}, "conduction offset": {"bar": "missed, with a mean error in a change of 0.70 eV, against a bar of 0.35 and 1.42 for predicting no change", "least_change_taken_as_resolved": "0.95 eV"}}}, "known_limit": "Our DFT code often warns that a k-mesh, which is shifted off Γ, lacks the crystal's symmetry. For 107 bulk crystals with that warning, the HSE06 gaps were within 0.1 eV of VASP's. Its effect on the slabs is untested.", "warnings": ["Nothing tests how far the two crystals would react in time, or whether this interface could be grown. Other faces, endings or oxygen contents can give very different values."], "caution": "Some of these results are doubtful; see the notes after them.", "substrate": {"formula": "Si", "space_group": "Fd-3m", "lattice_lengths_A": [5.431, 5.431, 5.431], "face": "(100)", "cells_in_the_ending": 1, "outer_planes_before_relaxing": "Si, Si at 1.4 Å, Si at 2.7 Å", "hse06_gap_eV": 1.12, "r2scan_rvv10_gap_without_spin_orbit_coupling_eV": 0.73, "spin_orbit_coupling_included": false, "bare_ionisation_energy_eV": null, "bare_electron_affinity_eV": null}, "film": {"formula": "BaTiO3", "space_group": "P4mm", "lattice_lengths_A": [3.976, 3.976, 4.038], "face": "(100)", "cells_in_the_ending": 1, "outer_planes_before_relaxing": "BaO, TiO₂ at 2.0 Å", "on_the_relaxed_bare_face": "each element's outermost atom lies at a depth of 0.0 Å for Ba, 0.0 Å for O and 2.0 Å for Ti", "note": "The lattice lengths are the unstrained crystal's, and the bare levels the strained film's.", "hse06_gap_eV": 3.28, "r2scan_rvv10_gap_without_spin_orbit_coupling_eV": 2.21, "spin_orbit_coupling_included": true, "bare_ionisation_energy_eV": 3.58, "bare_electron_affinity_eV": 0.3}, "fit": "1 cell of BaTiO₃(100) on 1 of Si(100), with [010] along [011], in 14.7 Å² and 44 atoms; the film is strained by −3.4% and −4.9% in the plane, and started at +8.1% along its normal", "values": {"valence_offset_eV": null, "conduction_offset_eV": null, "work_of_separation_J_per_m2": null, "shortest_distance_across_A": 1.68, "interface_dipole_eV": null, "alignment": null}, "standard_errors": {"valence_offset_eV": null, "conduction_offset_eV": null, "interface_dipole_eV": null}, "definitions": {"valence_offset_eV": "The film's valence edge less the substrate's.", "conduction_offset_eV": "The film's conduction edge less the substrate's.", "work_of_separation_J_per_m2": "The energy to part the interface into two relaxed slabs, with the film still strained.", "shortest_distance_across_A": "The shortest distance between an atom of the substrate and one of the film.", "interface_dipole_eV": "How far joining raises the film's levels against the substrate's, from where a common vacuum level puts them.", "standard_errors": "Rough allowances for a field in a slab, charge in r²SCAN's bands or a semimetal's gap on the k-mesh. They aren't statistical, and leave out the method's own error."}, "search": ["Si ends, before relaxing and in one cell of its face, in Si, Si at 1.4 Å, Si at 2.7 Å", "BaTiO₃ ends, before relaxing and in one cell of its face, in BaO, TiO₂ at 2.0 Å", "the far face of Si, away from the interface, is capped with hydrogen, which the count of atoms includes"], "other_endings": null, "bonding": "shortest distance across 1.68 Å (O–Si, the film's atom first); contacts within 1.17 times their covalent radii and 0.7 Å of both atoms' shortest: O–Si 6.8 per nm² at 1.68 Å, Ba–Si 6.8 per nm² at 3.69 Å", "structure": {"cell_A": [[3.84, 0.0, 0.0], [0.0, 3.84, 0.0], [0.0, 0.0, 57.6]], "symbols": "Si Si Si Si Si Si Si Si Si Si Si Si Si Si Si Si Si H H Ti O O Ba O Ti O O Ba O Ti O O Ba O Ti O O Ba O Ti O O Ba O", "substrate_atoms": 19, "positions_from_the_learned_potential_A": [[1.92, 2.22, 8.19], [3.84, 1.9, 9.48], [0.0, 3.82, 10.83], [1.92, 0.0, 12.19], [1.92, 1.92, 13.54], [0.0, 1.92, 14.9], [0.0, 0.0, 16.26], [1.92, 0.0, 17.62], [1.92, 1.92, 18.98], [0.0, 1.92, 20.33], [0.0, 0.0, 21.69], [1.92, 0.0, 23.05], [1.92, 1.92, 24.41], [3.84, 1.91, 25.76], [3.83, 3.83, 27.12], [1.91, 3.84, 28.48], [1.93, 1.92, 29.74], [1.91, 3.69, 7.96], [1.92, 1.66, 6.81], [1.87, 1.88, 50.67], [1.94, 0.05, 50.78], [0.02, 1.97, 50.79], [3.82, 3.84, 48.78], [1.91, 1.93, 48.72], [1.9, 1.92, 46.76], [1.91, 0.0, 46.64], [3.83, 1.93, 46.64], [3.82, 0.0, 44.68], [1.91, 1.92, 44.43], [1.88, 1.93, 42.62], [1.95, 3.84, 42.38], [0.01, 1.91, 42.38], [3.82, 0.0, 40.39], [1.91, 1.92, 40.13], [1.88, 1.93, 38.32], [1.95, 3.84, 38.08], [0.01, 1.91, 38.08], [3.84, 3.84, 36.12], [1.92, 1.92, 35.82], [1.92, 1.92, 34.03], [1.92, 3.84, 33.74], [3.84, 1.92, 33.75], [0.0, 3.84, 31.81], [1.92, 1.92, 31.42]], "relaxed_positions_A": [[1.92, 2.22, 8.19], [3.84, 1.9, 9.48], [0.0, 3.82, 10.83], [1.92, 0.0, 12.19], [1.92, 1.92, 13.54], [0.0, 1.92, 14.9], [0.0, 0.0, 16.26], [1.92, 0.0, 17.62], [1.92, 1.92, 18.98], [0.0, 1.92, 20.33], [0.0, 0.0, 21.69], [1.92, 0.0, 23.05], [1.92, 1.92, 24.41], [3.84, 1.92, 25.77], [3.82, 3.84, 27.14], [1.9, 3.84, 28.54], [2.45, 1.92, 29.78], [1.91, 3.69, 7.96], [1.92, 1.66, 6.81], [2.25, 1.92, 50.63], [2.24, 0.0, 50.74], [0.32, 1.92, 50.74], [4.17, 3.84, 48.77], [2.25, 1.92, 48.69], [2.25, 1.92, 46.69], [2.24, 0.0, 46.61], [4.17, 1.92, 46.61], [4.17, 0.0, 44.62], [2.25, 1.92, 44.5], [2.25, 1.92, 42.62], [2.24, 3.84, 42.43], [0.32, 1.92, 42.43], [4.16, 0.0, 40.44], [2.24, 1.92, 40.22], [2.24, 1.92, 38.4], [2.24, 3.84, 38.15], [0.32, 1.92, 38.16], [4.16, 3.84, 36.18], [2.24, 1.92, 35.91], [2.24, 1.92, 34.11], [2.24, 3.84, 33.81], [4.16, 1.92, 33.83], [0.34, 3.84, 31.88], [2.18, 1.92, 31.44]], "largest_force_eV_per_A": 0.032}, "notes_on_the_results": {"warnings": ["Alone, the slab of Si has states deep in its gap, as a face that isn't fully reconstructed does. Its bare levels, the dipole and the work may therefore be far from a real surface's, and so may the line-up where the crystals hardly bond.", "Alone, the slab of BaTiO₃ carries a field, by which its bare levels were moved 0.20 eV.", "In the slab of BaTiO₃, the elements' potentials have shifted from the bulk's by amounts that differ by 0.33 eV, and their mean places its edges.", "Alone, the slab of BaTiO₃ has states deep in its gap, as a face that isn't fully reconstructed does. Its bare levels, the dipole and the work may therefore be far from a real surface's, and so may the line-up where the crystals hardly bond.", "In the joined cell, through much of the slab of BaTiO₃, some distances between neighbours have changed by about 0.3 Å beyond any strain, so it may no longer have the structure that is named.", "The film is thin, and has vacuum above it, so one under an electrode could keep more polarisation. Where the cell is wide enough, it may have lost its field by splitting into columns that are polarised in opposite directions, in a pattern that depends on the cell and can differ between the joined cell and the film alone. The comparison with measurements had nearly rigid films, and doesn't test a freed one.", "The pairs of endings were ranked with nearly rigid films, and another could come first if its film were freed too. The standard errors don't allow for that, or for a tie.", "In r²SCAN+rVV10 the joined cell has next to no gap, so charge may have passed between the crystals, which can keep the film polarised there. Its structure and bonding are less sure for that.", "Only the first pair of endings had its film freed, so the others' values aren't given."], "why_null": "Values of other_endings, bare_ionisation_energy_eV, bare_electron_affinity_eV, work_of_separation_J_per_m2, interface_dipole_eV, valence_offset_eV, conduction_offset_eV and alignment that aren't known to be sound are left out."}, "run_times": ["structure search with the learned potential PET-MAD and D3 (44 atoms): 142 s on 16 vCPUs (AMD EPYC).", "r²SCAN+rVV10 potentials and edges of a bulk crystal in our DFT code, 2 runs (2 to 5 atoms): 5 to 7 s each on 16 vCPUs (Intel Xeon).", "HSE06 band edges of a bulk crystal in our DFT code, 2 runs (2 to 5 atoms): 6 to 14 s each on 16 vCPUs (Intel Xeon).", "r²SCAN+rVV10 relaxation of a slab in our DFT code, 3 runs (19 to 44 atoms): 29 to 56 s each on 16 vCPUs (AMD EPYC).", "r²SCAN+rVV10 single point of a slab in our DFT code, 3 runs (19 to 44 atoms): 7 to 29 s each on 16 vCPUs (AMD EPYC, Intel Xeon).", "r²SCAN+rVV10 relaxation of a slab in our DFT code, 2 runs (25 to 44 atoms): 157 to 394 s each on 16 vCPUs (AMD EPYC).", "r²SCAN+rVV10 single point of a slab in our DFT code, 2 runs (25 to 44 atoms): 47 to 212 s each on 16 vCPUs (AMD EPYC).", "r²SCAN+rVV10 single point of a slab in our DFT code, 6 runs (19 to 44 atoms): 8 to 120 s each on 8 vCPUs (AMD EPYC, Intel Xeon).", "potentials and band edges of a bulk crystal in our DFT code, in r²SCAN+rVV10, 2 runs (2 to 5 atoms): 4 to 9 s each on 16 vCPUs (AMD EPYC, Intel Xeon).", "r²SCAN+rVV10 relaxation of a slab in our DFT code, by its own optimiser, 3 runs (25 to 44 atoms): 30 to 55 s each on 16 vCPUs (AMD EPYC).", "HSE06 band edges of Si, at listed points and over the zone, in our DFT code (2 atoms): 7 s on 16 vCPUs (AMD EPYC).", "HSE06 band edges of BaTiO₃, at listed points and over the zone, in our DFT code (5 atoms): 11 s on 16 vCPUs (AMD EPYC)."]}